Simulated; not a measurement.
{"formula": "La2IrAu3Ge4", "space_group": "P4mm", "property": "Bader charges", "method": {"name": "r²SCAN, with Bader's analysis of the density", "program": "our DFT code", "known_error": "In our tests on over 100 crystals, our DFT code's and VASP's mean charges of an element differed by 0.01 e in the median, and by about 0.3 e at most, in perchlorates, where our DFT code's match a calculation with all the electrons."}, "notes": ["Sites are numbered by element in the order of the structure's list, and are given only where an element's atoms differ by 0.05 e or more.", "A Bader charge is not an oxidation state: in a salt it's usually smaller, and in an alloy it also counts how the atoms share the space.", "Our own script averages the atoms' charges, and gives any maximum of the density on a bond between two like atoms of a non-metal or metalloid to those atoms.", "Electrons between the atoms, as in an electride, count as an atom's unless the density has a maximum there.", "The values leave out spin–orbit coupling."], "structure": {"cell": {"a": 4.461, "c": 10.261}, "sites": [["La", "1a", 0, 0, 0], ["La", "1b", 0.5, 0.5, 0.4898], ["Ir", "1a", 0, 0, 0.3552], ["Au", "1b", 0.5, 0.5, 0.117], ["Au", "2c", 0.5, 0, 0.7392], ["Ge", "1a", 0, 0, 0.5909], ["Ge", "1b", 0.5, 0.5, 0.8729], ["Ge", "2c", 0.5, 0, 0.2501]], "relaxed_in": "r²SCAN", "starting_structure": "a guess, made by putting other elements into another crystal's structure, and relaxing or resizing it with learned potentials"}, "values": {"mean_charges_e": {"La": 1.64, "Ir": -1.25, "Au": -0.84, "Ge": 0.12}, "charges_of_unlike_sites_e": {"Au1": -1.08, "Au2": -0.72, "Ge1": 0.06, "Ge2": 0.06, "Ge3": 0.18}, "mean_basin_volumes_Å3": {"La": 21.8, "Ir": 23.1, "Au": 23.2, "Ge": 16.9}}, "ground_state": {"method": "r²SCAN", "program": "our DFT code", "energy_above_hull_meV_per_atom": 0, "magnetic_order": "none"}, "run_times": {"this_property": ["Our DFT code, r²SCAN single point with Bader charges (10 atoms, 432 k-points): 39 s on 4 vCPUs (AMD EPYC)."]}}